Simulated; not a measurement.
{"material": "Im-3m Cs(111) on R-3c Cr₂O₃(0001)", "family": "metals on semiconductors and insulators", "design": {"substrate": "Cr2O3", "film": "Cs", "fit": 1}, "method": "One abrupt interface between two stoichiometric slabs in vacuum, at 0 K, with the film strained to the substrate. Indices are on the axes of each space group's standard setting. Each crystal was relaxed beforehand in r²SCAN+rVV10 in VASP. The learned potential PET-MAD ranked its faces and endings, and with D3 chose the arrangement, and but for magnetic metals and some other magnets set the film's thinning and inner displacements and each slab's far face, which DFT holds as they are. r²SCAN+rVV10 in our DFT code (PAW, 480 eV, dipole correction) relaxed up to 6 Å on each side of the interface, and the same atoms of each slab alone, for up to three pairs of endings. The values are those of the pair with the highest work of separation less the cost of its two cuts, which is the potential's less what the bare slabs gain in DFT. Band edges are those of the unstrained bulk crystals in HSE06, plus any spin–orbit shift from r²SCAN in VASP, lined up by the atoms' potentials in each slab's middle, and followed to the interface along any field there.", "check_against_measurements": {"summary": "The barriers were compared with published measurements on 249 pairs, whatever face was measured and with a pair's two barriers related by its measured gap, and were 0.45 eV off for electrons and 0.53 for holes (root mean square), with the largest misses on wide gaps. Their differences between two substrates under one metal beat predicting none, though for electrons only narrowly without the gaps of over 5 eV, but those between two metals on one substrate didn't: they were 0.44 eV off against 0.38, though 70% of those measured at 0.2 eV or more had the right sign. The works were compared with those of 62 pairs, mostly from liquid drops on ceramics or glass and then raised by 28% (the median by which the solid metals' calculated surface energies exceed their liquids' measured surface tensions), and were 0.76 J/m² too high on average, most of all on nitrides, SiC and diamond, and their differences were worse than predicting none (1.04 against 0.54 J/m²). The dipole is unchecked. Where two metals' barriers were calculated to differ by 0.65 eV or more, the measured difference was typically a third of that, so a ranking of metals is the calculation's, and may not hold in real contacts. The 25 electron barriers that were calculated at 0.6 eV or less, with 1.5 eV or more for holes, were 0.5 eV too low on average. About a fifth of the library was added after this comparison: most of its magnets, ordered alloys and semimetals, every crystal of over 24 atoms, and those with Pr, Nd or a noble gas. Eleven electron barriers with those metals, seven of them Cr's, were then 0.77 eV off, or 0.43 without Cr on BN, which was 2.2 eV too low. Three more were stopped unfinished.", "properties": {"electron barrier": {"bar": "missed, with an error in a change of substrate of 0.63 eV, against a bar of 0.40 and 1.31 for predicting no change", "least_change_taken_as_resolved": "0.65 eV"}, "hole barrier": {"bar": "missed, with an error in a change of substrate of 0.80 eV, against a bar of 0.40 and 1.71 for predicting no change", "least_change_taken_as_resolved": "0.8 eV"}}, "failed": {"a barrier's change between two metals on one substrate": "an error of 0.44 eV, against a bar of 0.40 and 0.38 for predicting no change", "work of separation": "an error in a change of 1.04 J/m², against a bar of 0.45 and 0.54 for predicting no change"}}, "known_limit": "Against measurements of liquid metals on crystals with a gap, this method's works of separation did worse than predicting no change. They are those of ideal, clean faces, and can be many times the measured ones, above all on diamond, SiC and nitrides. Our DFT code often warns that a k-mesh, which is shifted off Γ, lacks the crystal's symmetry. For 107 bulk crystals with that warning, the HSE06 gaps were within 0.1 eV of VASP's. Its effect on the slabs is untested.", "warnings": ["HSE06 can miss a magnet's gap by over 1 eV. It makes those of iron(III)'s and chromium(III)'s oxides too wide, and those of manganese(II)'s compounds too narrow.", "Nothing tests how far the two crystals would react in time, or whether this interface could be grown. Other faces, endings or oxygen contents can give very different values."], "caution": "Some of these results are doubtful; see the notes after them.", "substrate": {"formula": "Cr2O3", "space_group": "R-3c", "lattice_lengths_A": [4.943, 4.943, 13.626], "face": "(0001)", "cells_in_the_ending": 1, "outer_planes_before_relaxing": "Cr, O₃ at 0.9 Å, Cr at 1.9 Å, Cr at 2.3 Å", "on_the_relaxed_bare_face": "each element's outermost atom lies at a depth of 0.0 Å for Cr and 0.4 Å for O", "space_group_note": "The group is that without the spins. The cell was relaxed in a magnetic order of lower symmetry.", "hse06_gap_eV": 4.54, "r2scan_rvv10_gap_without_spin_orbit_coupling_eV": 2.59, "spin_orbit_coupling_included": false, "bare_ionisation_energy_eV": 6.23, "bare_electron_affinity_eV": 1.69}, "film": {"formula": "Cs", "space_group": "Im-3m", "lattice_lengths_A": [6.161, 6.161, 6.161], "face": "(111)", "cells_in_the_ending": 1, "outer_planes_before_relaxing": "Cs, Cs at 1.8 Å", "note": "The lattice lengths are the unstrained crystal's, and the bare levels the strained film's.", "bare_work_function_eV": 2.03}, "fit": "1 cell of Cs(111) on 3 of Cr₂O₃(0001), with [01-1] along [10-10], in 63.5 Å² and 127 atoms; the film is strained by −1.7% and −1.7% in the plane and +1.8% along its normal", "values": {"electron_barrier_eV": 0.82, "hole_barrier_eV": 3.73, "work_of_separation_J_per_m2": 1.35, "shortest_distance_across_A": 2.73, "interface_dipole_eV": -0.48}, "standard_errors": {"electron_barrier_eV": 0.06, "hole_barrier_eV": 0.06, "interface_dipole_eV": 0.06}, "definitions": {"electron_barrier_eV": "The substrate's conduction edge less the Fermi level.", "hole_barrier_eV": "The Fermi level less the substrate's valence edge.", "work_of_separation_J_per_m2": "The energy to part the interface into two relaxed slabs, with the film still strained.", "shortest_distance_across_A": "The shortest distance between an atom of the substrate and one of the film.", "interface_dipole_eV": "How far joining raises the film's levels against the substrate's, from where a common vacuum level puts them.", "standard_errors": "Rough allowances for tied endings, a field in a slab, charge in r²SCAN's bands or a semimetal's gap on the k-mesh. They aren't statistical, and leave out the method's own error."}, "search": ["the learned potential PET-MAD, with D3's dispersion, relaxed 32 placings, and has a work of separation of 1.15 J/m² for this one", "Cr₂O₃ ends, before relaxing and in one cell of its face, in Cr, O₃ at 0.9 Å, Cr at 1.9 Å, Cr at 2.3 Å", "the potential has no spin, and was given Ga in place of Cr"], "other_endings": [], "bonding": "shortest distance across 2.73 Å (Cs–O, the film's atom first); contacts within 1.17 times their covalent radii and 0.7 Å of both atoms' shortest: Cs–O 14.2 per nm² at 2.73–3.06 Å", "magnetism": ["bulk Cr₂O₃ is antiferromagnetic, with 2.8 µB on Cr, which came lowest from 10 collinear starts in VASP's r²SCAN before it was relaxed, by 23 meV for each magnetic atom; longer and non-collinear orders weren't tried, and the real crystal's may differ", "in our DFT code's spheres, which differ from VASP's, its magnetic atoms nearest the interface have 2.6 µB on Cr, against 2.1 µB on Cr at the bare face; inside the slab they have 2.3 to 2.4 µB on Cr", "Cr₂O₃'s cells are counted as magnetic ones, and its slab's moments needn't cancel", "with spins started as in the bulk, the joined cell has −1.7 µB, and its parts 0.0"], "moments_of_the_structures_atoms_bohr_magnetons": [2.09, -0.05, -0.05, -0.05, -2.22, 2.37, 0.0, 0.0, 0.0, -2.3, 2.3, 0.0, 0.0, 0.0, -2.33, 2.36, -0.0, -0.0, -0.0, -2.34, 2.34, -0.0, -0.0, -0.0, -2.33, 2.34, 0.01, 0.01, 0.01, -2.47, 2.25, 0.0, 0.0, 0.0, -2.36, 2.2, 0.03, -0.01, -0.01, -2.22, 2.09, -0.05, -0.05, -0.05, -2.22, 2.37, 0.0, 0.0, 0.0, -2.3, 2.3, 0.0, 0.0, 0.0, -2.33, 2.36, -0.0, -0.0, -0.0, -2.34, 2.34, -0.0, -0.0, -0.0, -2.35, 2.34, 0.0, 0.0, 0.0, -2.49, 2.33, 0.0, 0.0, 0.0, -2.37, 2.22, -0.0, -0.0, 0.02, -2.6, 2.09, -0.05, -0.05, -0.05, -2.22, 2.36, 0.0, 0.0, 0.0, -2.3, 2.3, 0.0, 0.0, 0.0, -2.33, 2.36, -0.0, -0.0, -0.0, -2.34, 2.34, -0.0, -0.0, -0.0, -2.36, 2.34, 0.01, 0.01, 0.01, -2.48, 2.24, 0.0, 0.0, 0.0, -2.34, 2.17, -0.01, 0.01, -0.0, -2.29, 0.01, 0.01, -0.01, 0.02, -0.0, 0.0, -0.0], "structure": {"cell_A": [[0.0, 8.562, 0.0], [-7.415, -4.281, 0.0], [0.0, 0.0, 40.96]], "symbols": "Cr O O O Cr Cr O O O Cr Cr O O O Cr Cr O O O Cr Cr O O O Cr Cr O O O Cr Cr O O O Cr Cr O O O Cr Cr O O O Cr Cr O O O Cr Cr O O O Cr Cr O O O Cr Cr O O O Cr Cr O O O Cr Cr O O O Cr Cr O O O Cr Cr O O O Cr Cr O O O Cr Cr O O O Cr Cr O O O Cr Cr O O O Cr Cr O O O Cr Cr O O O Cr Cr O O O Cr Cs Cs Cs Cs Cs Cs Cs", "substrate_atoms": 120, "positions_from_the_learned_potential_A": [[-4.94, 2.85, 6.61], [-3.18, 2.92, 6.77], [-0.83, 1.3, 6.77], [-5.88, 4.35, 6.77], [-2.47, 1.43, 7.68], [-2.47, 4.28, 8.03], [-1.71, 2.75, 9.03], [-1.7, 0.11, 9.03], [-4.0, 1.42, 9.03], [-4.94, 2.85, 9.88], [-2.47, 1.43, 10.46], [-5.7, 1.54, 11.3], [-5.7, 4.17, 11.3], [-3.42, 2.85, 11.3], [-2.47, 4.28, 12.25], [-4.94, 2.85, 12.62], [-4.18, 1.32, 13.57], [-1.71, 2.96, 13.57], [-3.99, 4.28, 13.57], [-2.47, 1.43, 14.52], [-2.47, 4.28, 14.89], [-3.23, 0.11, 15.84], [-3.23, 2.74, 15.84], [-0.95, 1.43, 15.84], [-4.94, 2.85, 16.79], [-2.47, 1.43, 17.16], [-4.18, 4.17, 18.11], [-4.18, 1.54, 18.11], [-6.46, 2.85, 18.11], [-2.45, 4.27, 18.9], [-4.94, 2.85, 19.43], [-3.26, 2.99, 20.42], [-0.73, 1.34, 20.42], [-5.78, 4.2, 20.55], [-2.47, 1.44, 21.34], [-2.45, 4.28, 21.76], [-1.75, 2.78, 22.67], [-1.69, 0.11, 22.63], [-4.03, 1.44, 22.61], [-4.98, 2.94, 22.27], [-0.0, 2.85, 6.61], [-5.66, -1.37, 6.77], [-3.3, 5.58, 6.77], [-0.94, 4.35, 6.77], [-4.94, -2.85, 7.68], [-4.94, 0.0, 8.03], [-4.18, -1.53, 9.03], [-4.17, 4.39, 9.03], [-6.47, -2.86, 9.03], [-0.0, 2.85, 9.88], [-4.94, -2.85, 10.46], [-0.76, 1.54, 11.3], [-0.76, 4.17, 11.3], [-5.89, -1.43, 11.3], [-4.94, -0.0, 12.25], [-0.0, 2.85, 12.62], [-6.65, -2.96, 13.57], [-4.18, -1.32, 13.57], [-6.46, -0.0, 13.57], [-4.94, 5.71, 14.52], [-4.94, -0.0, 14.89], [-5.7, 4.39, 15.84], [-5.7, -1.54, 15.84], [-3.42, 5.71, 15.84], [-0.0, 2.85, 16.79], [-4.94, 5.71, 17.16], [-6.65, -0.11, 18.11], [-6.65, -2.74, 18.11], [-1.52, 2.85, 18.11], [-4.95, 0.0, 18.91], [-7.41, -1.42, 19.46], [-5.77, -1.33, 20.48], [-3.2, 5.75, 20.56], [-0.94, 4.27, 20.42], [-4.95, -2.82, 21.45], [-4.95, 0.03, 21.74], [-4.26, -1.43, 22.74], [-4.08, 4.43, 22.73], [-6.49, -2.95, 22.74], [-7.38, -1.42, 22.5], [-2.47, -1.43, 6.61], [-0.71, 7.2, 6.77], [-5.77, 1.3, 6.77], [-3.41, 0.07, 6.77], [-0.0, 5.71, 7.68], [-0.0, 0.0, 8.03], [-6.66, 2.75, 9.03], [-6.65, 0.11, 9.03], [-1.53, 5.7, 9.03], [-2.47, -1.43, 9.88], [-0.0, 5.71, 10.46], [-3.23, 5.82, 11.3], [-3.23, -0.11, 11.3], [-0.95, 7.13, 11.3], [-0.0, 8.56, 12.25], [-2.47, 7.13, 12.62], [-1.71, 5.6, 13.57], [-6.65, 2.96, 13.57], [-1.52, -0.0, 13.57], [-0.0, 5.71, 14.52], [-0.0, 8.56, 14.89], [-0.76, 4.39, 15.84], [-0.76, 7.02, 15.84], [-5.89, 1.43, 15.84], [-2.47, 7.13, 16.79], [-0.0, 5.71, 17.16], [-1.71, -0.11, 18.11], [-1.71, 5.82, 18.11], [-3.99, -1.43, 18.11], [-0.02, 0.0, 18.89], [-2.47, -1.42, 19.43], [-0.79, 7.25, 20.41], [-5.7, 1.36, 20.42], [-3.4, -0.02, 20.43], [-0.01, 5.72, 21.36], [-0.03, 0.01, 21.75], [-6.73, 2.8, 22.68], [-6.59, 0.16, 22.69], [-1.53, 5.65, 22.7], [-2.51, 7.1, 22.28], [-0.81, 2.35, 34.35], [-5.74, 2.34, 32.6], [-3.27, 6.63, 30.87], [-0.8, 2.34, 28.98], [-7.4, 1.52, 25.2], [-4.79, 5.71, 25.32], [-2.63, 1.35, 25.09]], "relaxed_positions_A": [[-4.94, 2.85, 6.61], [-3.18, 2.92, 6.77], [-0.83, 1.3, 6.77], [-5.88, 4.35, 6.77], [-2.47, 1.43, 7.68], [-2.47, 4.28, 8.03], [-1.71, 2.75, 9.03], [-1.7, 0.11, 9.03], [-4.0, 1.42, 9.03], [-4.94, 2.85, 9.88], [-2.47, 1.43, 10.46], [-5.7, 1.54, 11.3], [-5.7, 4.17, 11.3], [-3.42, 2.85, 11.3], [-2.47, 4.28, 12.25], [-4.94, 2.85, 12.62], [-4.18, 1.32, 13.57], [-1.71, 2.96, 13.57], [-3.99, 4.28, 13.57], [-2.47, 1.43, 14.52], [-2.47, 4.28, 14.89], [-3.23, 0.11, 15.84], [-3.23, 2.74, 15.84], [-0.95, 1.43, 15.84], [-4.94, 2.85, 16.79], [-2.47, 1.43, 17.16], [-4.18, 4.17, 18.11], [-4.18, 1.54, 18.11], [-6.46, 2.85, 18.11], [-2.45, 4.29, 19.09], [-4.94, 2.85, 19.33], [-3.29, 2.91, 20.47], [-0.74, 1.34, 20.43], [-5.81, 4.23, 20.48], [-2.39, 1.45, 21.56], [-2.42, 4.27, 21.73], [-1.71, 2.83, 22.75], [-1.66, 0.05, 22.72], [-4.03, 1.43, 22.65], [-4.93, 2.85, 21.8], [-0.0, 2.85, 6.61], [-5.66, -1.37, 6.77], [-3.3, 5.58, 6.77], [-0.94, 4.35, 6.77], [-4.94, -2.85, 7.68], [-4.94, 0.0, 8.03], [-4.18, -1.53, 9.03], [-4.17, 4.39, 9.03], [-6.47, -2.86, 9.03], [-0.0, 2.85, 9.88], [-4.94, -2.85, 10.46], [-0.76, 1.54, 11.3], [-0.76, 4.17, 11.3], [-5.89, -1.43, 11.3], [-4.94, 0.0, 12.25], [0.0, 2.85, 12.62], [-6.65, -2.96, 13.57], [-4.18, -1.32, 13.57], [-6.46, 0.0, 13.57], [-4.94, 5.71, 14.52], [-4.94, 0.0, 14.89], [-5.7, 4.39, 15.84], [-5.7, -1.54, 15.84], [-3.42, 5.71, 15.84], [0.0, 2.85, 16.79], [-4.94, 5.71, 17.16], [-6.65, -0.11, 18.11], [-6.65, -2.74, 18.11], [-1.52, 2.85, 18.11], [-4.95, -0.02, 19.1], [-7.41, -1.43, 19.44], [-5.73, -1.32, 20.44], [-3.23, 5.71, 20.51], [-0.93, 4.27, 20.4], [-4.99, -2.83, 21.56], [-4.97, 0.0, 21.75], [-4.2, -1.47, 22.73], [-4.12, 4.33, 22.63], [-6.44, -3.1, 22.84], [-7.3, -1.48, 23.17], [-2.47, -1.43, 6.61], [-0.71, 7.2, 6.77], [-5.77, 1.3, 6.77], [-3.41, 0.07, 6.77], [-0.0, 5.71, 7.68], [-0.0, 0.0, 8.03], [-6.66, 2.75, 9.03], [-6.65, 0.11, 9.03], [-1.53, 5.7, 9.03], [-2.47, -1.43, 9.88], [-0.0, 5.71, 10.46], [-3.23, 5.82, 11.3], [-3.23, -0.11, 11.3], [-0.95, 7.13, 11.3], [0.0, 8.56, 12.25], [-2.47, 7.13, 12.62], [-1.71, 5.6, 13.57], [-6.65, 2.96, 13.57], [-1.52, 0.0, 13.57], [0.0, 5.71, 14.52], [0.0, 8.56, 14.89], [-0.76, 4.39, 15.84], [-0.76, 7.02, 15.84], [-5.89, 1.43, 15.84], [-2.47, 7.13, 16.79], [0.0, 5.71, 17.16], [-1.71, -0.11, 18.11], [-1.71, 5.82, 18.11], [-3.99, -1.43, 18.11], [-0.01, 0.01, 19.1], [-2.48, -1.42, 19.34], [-0.87, 7.2, 20.5], [-5.7, 1.41, 20.48], [-3.33, -0.06, 20.52], [-0.02, 5.66, 21.54], [-0.0, 0.0, 21.74], [-6.62, 2.78, 22.62], [-6.58, 0.19, 22.78], [-1.59, 5.7, 22.72], [-2.49, 7.14, 21.86], [-0.32, 2.87, 34.26], [-5.26, 2.86, 32.52], [-2.79, 7.14, 30.78], [-0.31, 2.85, 28.9], [-7.39, 1.9, 25.09], [-4.39, 5.44, 25.12], [-2.77, 1.2, 25.09]], "largest_force_eV_per_A": 0.049}, "notes_on_the_results": {"warnings": ["The slab of Cr₂O₃ carries a field, by which its levels are put 0.37 eV lower at the interface than in its middle. The values are less sure for that.", "The joined cell has rearranged, moving an atom of Cr in Cr₂O₃ by 1.8 Å and an atom of Cs in Cs by 3.4 Å, and another search could end elsewhere."]}, "run_times": ["structure search with the learned potential PET-MAD and D3 (127 atoms): 336 s on 16 vCPUs (AMD EPYC).", "r²SCAN+rVV10 potentials and edges of a bulk crystal in our DFT code (10 atoms): 21 s on 16 vCPUs (AMD EPYC).", "HSE06 band edges of a bulk crystal in our DFT code (10 atoms): 43 s on 16 vCPUs (Intel Xeon).", "r²SCAN+rVV10 relaxation of a slab in our DFT code, 3 runs (127 atoms): 2,191 to 6,545 s each on 16 vCPUs (AMD EPYC, Intel Xeon).", "r²SCAN+rVV10 single point of a slab in our DFT code (127 atoms): 959 s on 60 vCPUs (Intel Xeon).", "r²SCAN+rVV10 relaxation of a slab in our DFT code (120 atoms): 506 s on 16 vCPUs (Intel Xeon).", "r²SCAN+rVV10 single point of a slab in our DFT code (120 atoms): 278 s on 16 vCPUs (AMD EPYC).", "r²SCAN+rVV10 relaxation of a slab in our DFT code (7 atoms): 30 s on 16 vCPUs (Intel Xeon).", "r²SCAN+rVV10 single point of a slab in our DFT code (7 atoms): 16 s on 16 vCPUs (AMD EPYC)."]}